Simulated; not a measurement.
{"what": "One He atom of 25 eV hits bare Si(100), with buckled dimers (p(2×2)), along the normal, as an ion from a plasma would", "aimed_at": "point 1 of an evenly scattered sequence", "series": "Other records change one of the energy, the projectile, the angle, the aim and the surface.", "method": "Born–Oppenheimer dynamics on r²SCAN forces from plane-wave PAW DFT in VASP, at a cutoff of 400 eV, with the PAW files Si_GW, H_GW and He_GW, the Γ point, Gaussian smearing of 0.08 eV and no dipole correction. Our script moved the atoms by velocity Verlet, with a varying time step. The slab was relaxed in r²SCAN, to forces of 0.04 eV/Å, and starts at rest, with no thermal or zero-point motion. The He arrives as a neutral atom with 25 eV far from the surface, and stands for an ion that has been neutralised on its way in. The atoms at the slab's back are on weak springs, with friction and a mass of at least 16 daltons, so that they take up the shock as a deep solid would. Atoms over 6.1 Å to the side of the first contact have a weaker friction, which takes up what would have spread sideways, unless the projectile has touched them or they're off their sites. Spin-polarised states are tried as atoms come loose. They're also tried every 70 steps while a bond is broken. If a trial's state is lower, and the atom or group that gains the moment is loose, that gets the difference back as motion, having been pulled back by too high a state. Otherwise the difference is lost. Whatever comes clear of the slab is taken out of the cell, and its energy is corrected for the rest of its way by calculating it and the slab apart. The run ends 60 fs after the last atom had 1 eV or was on its way out, or at a limit of time or steps. It goes on for up to 510 fs after the hardest collision while a halogen, or a projectile heavier than He, is driven in and most of the energy is potential, since it may then rebound. If a bond has changed, an atom other than H is over 2 Å from its place, or the slab has gained or lost an atom, it's then relaxed with its back held, which is a sudden quench.", "surface": "The slab was cut from the bulk crystal, with 7 atomic layers and an H-capped back. The lowest 2 layers and their H are held. The p(2×2) buckling stands in for the real face's closely related c(4×2). For this impact it was repeated sideways, to 2 times the area and thickened by 2.7 Å of its crystal. The cell is Si₁₄₄H₃₂, over 236 Å², and 11.9 Å thick. Here only 64 atoms count as its back, and the rest are free.", "known_errors": "This is one trajectory, and no yield or mean. The first collision changes smoothly with the aim and the energy, but what leaves and what damage stays can change wholly with a shift of a few tenths of an Å, as a real surface's vibrations would bring. The surface is undamaged, where one under a plasma is soon disordered. The electrons stay in their ground state, so an ion's neutralisation energy and any heating of the electrons are left out. Along the part of its path that lies no more than 1 Å outside the slab, Lindhard and Scharff's formula puts the projectile's loss to them at 4.3 eV (17% of its energy), which is only a rough guide for so slow an atom. The usual cells' sizes and frictions were tested with the learned potential NEP89 and a ZBL repulsion, on 780 impacts of Ar at 25 to 75 eV on 13 surfaces, against cells of about 800 to 1,500 atoms, which for the amorphous ones were wider but no deeper. The projectile's fate was the same in 97%, and the energy that it kept differed by a mean 0.4% of the impact's. Where either cell lost an atom off its top, both lost as many in about 70%. The counts of broken bonds differed by 28% of their mean. This sort of impact hasn't been checked against measurements.", "doubts": ["Some of these results are doubtful; see the notes after them."], "depths": "Depths count down from the host's top, which is the highest atom of its own elements in the slab at rest, outside any loose molecule, and are negative above that. Bonds are judged by distance.", "first_atoms_near_the_line_of_flight_in_r²SCAN": [{"atom": "Si", "depth_Å": 0.0, "off_the_line_by_Å": 1.79, "bonded_to": "3 Si", "its_shortest_bond_Å": 2.32}, {"atom": "Si", "depth_Å": 1.43, "off_the_line_by_Å": 0.84, "bonded_to": "4 Si", "its_shortest_bond_Å": 2.33}, {"atom": "Si", "depth_Å": 2.67, "off_the_line_by_Å": 1.49, "bonded_to": "4 Si", "its_shortest_bond_Å": 2.38}, {"atom": "Si", "depth_Å": 4.08, "off_the_line_by_Å": 1.92, "bonded_to": "4 Si", "its_shortest_bond_Å": 2.37}], "outcome_in_r²SCAN": "The He hasn't left by the end, when it's 2.0 Å beneath the host's top, with 0.4 eV of kinetic energy. Once relaxed it lies 2.0 Å beneath the host's top, 1.83 Å from the nearest Si. Nothing leaves within 454 fs. Once relaxed, the slab's remaining atoms are within 0.4 Å of their places, and no bond between them is broken or new.", "the_trajectory_in_r²SCAN": {"fs": 454, "steps": 400, "the_projectile's_greatest_depth_Å": 7.81, "its_closest_approaches_Å": {"Si": 0.98}, "greatest_kinetic_energy_of_one_of_the_slab's_atoms_eV": {"Si": {"in_the_trajectory": 3.42, "from_a_head-on_collision_of_two_free_atoms": 10.92}}, "where_the_energy_is_at_the_end_eV": {"the_motion_of_all_that_left": 0.0, "the_motion_of_all_that_stayed": 5.62, "potential_energy": 7.94, "taken_up_by_friction": 11.26, "lost_by_the_total's_error": 0.17}, "some_steps": {"columns": ["fs", "the projectile's depth, Å", "its kinetic energy, eV", "its nearest atom, Å", "the slab's kinetic energy, eV", "the potential energy, eV"], "rows": [[0.4, -2.42, 24.93, "Si 3.01", 0.0, 0.07], [2.3, -1.77, 24.73, "Si 2.52", 0.0, 0.27], [4.1, -1.12, 24.15, "Si 2.12", 0.0, 0.85], [6.1, -0.47, 22.91, "Si 1.88", 0.01, 2.07], [8.1, 0.17, 21.09, "Si 1.53", 0.04, 3.86], [10.1, 0.8, 17.76, "Si 1.15", 0.18, 7.06], [12.4, 1.38, 15.96, "Si 1.25", 0.8, 8.21], [14.8, 1.86, 14.45, "Si 1.12", 1.37, 9.11], [47.7, 6.2, 2.97, "Si 0.98", 5.09, 16.94], [55.9, 6.16, 10.32, "Si 2.19", 6.79, 7.72], [142.7, 6.28, 1.63, "Si 1.53", 8.45, 13.09], [252.4, 2.23, 1.34, "Si 1.73", 6.66, 10.81], [453.6, 1.96, 0.35, "Si 2.05", 5.28, 7.94]]}}, "the_hardest_collision": {"about": "The step with the greatest force on the projectile, before anything had left. Its potential energy counts from the slab at rest and the projectile far away, and is a single point in each method on r²SCAN's structures. ", "fs": 47.7, "depth_Å": 6.2, "nearest_atom": "Si", "distance_Å": 0.98, "the_projectile's_kinetic_energy_eV": 2.97, "potential_energy_eV": {"r²SCAN": 16.94, "r²SCAN+rVV10": 16.88, "PBEsol": 16.31, "RPBE": 17.19, "HSE06": 17.11}, "the_methods'_spread": "0.88 eV, which is 4% of the impact's energy"}, "afterwards": {"about": "The slab was relaxed in r²SCAN to forces of 0.06 eV/Å, which can leave a few tenths of an eV of strain. The lasting energy is that of this slab over the untouched slab's and the free projectile's. The other methods' are single points on r²SCAN's structures. One k-point couples the damage to its periodic images, so each method's value includes +0.12 eV, by which a shifted 2×2 mesh changes r²SCAN's on the same structures.", "lasting_energy_eV (negative is downhill)": {"r²SCAN": 2.46, "r²SCAN+rVV10": 2.41, "PBEsol": 2.16, "RPBE": 2.62}, "methods_on_its_sign": "they agree", "the_projectile's_place": "0.19 -7.47 -2.05"}, "starting_structure": {"about": "36 atoms at and beneath the first contact, relaxed in r²SCAN. All places are in Cartesian Å, with x and y from the aim, and z from the host's top. The line of flight crosses x = y = 0 at z = 1.99.", "cell": [[10.872, 10.872, 0.0], [-10.872, 10.872, 0.0], [0.0, 0.0, 25.9]], "r²SCAN_gap_on_these_k-points_eV": 0.43, "atoms": ["Si -1.78 -0.08 0.00", "Si -0.88 4.45 -0.01", "Si 4.55 -0.98 -0.01", "Si -4.76 -2.54 -0.70", "Si 0.69 2.89 -0.71", "Si 2.09 -3.95 -0.71", "Si -3.34 1.48 -0.71", "Si -0.12 0.83 -1.43", "Si -2.70 -1.73 -1.43", "Si 2.74 3.70 -1.44", "Si 2.91 -1.90 -1.45", "Si -2.53 3.54 -1.45", "Si 0.04 -4.76 -1.45", "Si -5.40 0.67 -1.45", "Si 5.47 0.67 -1.45", "Si -1.33 -3.25 -2.67", "Si 1.39 -0.53 -2.67", "Si 4.11 2.19 -2.68", "Si -1.32 2.18 -2.98", "Si -4.04 -0.53 -2.98", "Si 1.39 4.90 -2.98", "Si 4.11 -3.25 -2.98", "Si 0.05 -1.92 -4.08", "Si 2.73 0.85 -4.08", "Si -2.71 -4.59 -4.08", "Si -2.66 0.81 -4.31", "Si 0.01 3.57 -4.31", "Si 2.77 -4.63 -4.31", "Si -1.27 -0.59 -5.55", "Si 1.41 2.17 -5.55", "Si 1.37 -3.23 -5.55", "Si 4.05 -0.48 -5.55", "Si -4.06 2.20 -5.55", "Si 0.05 0.81 -6.90", "Si -2.65 -1.92 -6.90", "Si 2.73 -1.87 -6.91"]}, "notes_on_the_results": {"doubts": ["The run reached its limit of steps at 454 fs, so more might yet have happened."]}, "run_times": ["r²SCAN relaxation in VASP (176 atoms): 1,310 s on 32 vCPUs (Intel Xeon).", "single points of a free atom or molecule in VASP, in several spin states (r²SCAN) (1 atoms): 33 s on 16 vCPUs (AMD EPYC).", "a leg of a r²SCAN trajectory in VASP, 6 runs (177 atoms): 2,990 to 7,747 s each on 32 vCPUs (AMD EPYC, Intel Xeon).", "single points in VASP (r²SCAN, r²SCAN+rVV10, PBEsol, RPBE), 3 runs (176 to 177 atoms): 201 to 343 s each on 32 vCPUs (AMD EPYC).", "single points of a free atom or molecule in VASP, in several spin states (r²SCAN, r²SCAN+rVV10, PBEsol, RPBE) (1 atoms): 79 s on 16 vCPUs (AMD EPYC).", "r²SCAN relaxation in VASP, after an impact (177 atoms): 929 s on 32 vCPUs (AMD EPYC).", "single point in VASP (r²SCAN), 2 runs (176 to 177 atoms): 434 to 540 s each on 32 vCPUs (Intel Xeon).", "r²SCAN single point in VASP, with Bader's charges by critic2 (176 atoms): 283 s on 32 vCPUs (AMD EPYC).", "single points in VASP (r²SCAN, HSE06), 2 runs (176 to 177 atoms): 1,388 to 1,723 s each on 32 vCPUs (AMD EPYC).", "single points of a free atom or molecule in VASP, in several spin states (r²SCAN, HSE06) (1 atoms): 61 s on 16 vCPUs (AMD EPYC)."]}